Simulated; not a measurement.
{"property": "segregation of a dopant, solute or vacancy to a planar fault", "host": "WSi2", "host_structure": "C11b", "fault": "stacking fault on (1 1 0), with a shift of 1/4[1 -1 1]", "guest": "As on a site of Si", "series": ["Guests on sites of Si at the stacking fault on (1 1 0), with a shift of 1/4[1 -1 1] in C11b WSi2"], "definition": "A segregation energy is that of the cell with the guest at a site, less that with it at the reference, 12.5 Å from the fault's middle. A negative one means that the fault binds the guest.", "method": "r²SCAN, with plane waves and PAW, in a fixed periodic cell of 132 sites, in which the faults lie 25 Å apart and the guest 9.0 Å from its images. The learned potential PET-MAD, which knows no charge, relaxed 15 starts, with the guest or its neighbours pushed off each site. r²SCAN relaxed every atom, from each ideal site, keeping each start's symmetry. The plane waves faded out smoothly about a cutoff of 390 eV, with Gaussian smearing of 0.2 eV, and energies are taken to zero width. It was relaxed on 3×3×1 k-points, and its energy is on 8×8×2. The DFT code's search for lower electronic states ran on each final structure, on the coarser mesh, and included magnetic ones. PBEsol and RPBE repeated the main sites as single points on r²SCAN's structures, at 330 and 330 eV. The structures were scaled by 0.999 for PBEsol and 1.011 for RPBE, which brings the pure host to that functional's own volume. There is no spin–orbit coupling, and no vibration or temperature. Neighbours are listed out to 3.15 Å, or to 1.22 times the nearest one's distance if that is more.", "known_errors": "These segregation energies haven't been checked against measurements. Wider or longer cells, or denser k-meshes, moved the energies of ten substitutional solutes in nonmagnetic elemental metals by 0.005 eV (5%) on average, and at most by 0.02. Larger cells weren't tried in compounds. A search with three times the starts and no symmetry changed one of 13 cases drawn at random, none of them an interstitial, by over 0.01 eV. That was Ni in TiN, by 0.06, which can leave its site in several directions. A metal's expansion is an estimate, corrected by the finer mesh's stress and a guessed stiffness, and can differ by 0.05 Å from its relaxed structure's.", "segregation_energy_on_the_site_nearest_the_fault's_middle_eV": {"r2SCAN": 0.266, "PBEsol": 0.245, "RPBE": 0.241}, "agreement": "The methods agree on the sign. They span 0.025, or 10% of their mean size.", "lowest_site_near_the_fault": {"height_ang": -5.65, "segregation_energy_eV": {"r2SCAN": 0.042, "PBEsol": 0.034, "RPBE": 0.029}}, "sites": [{"height_ang": 1.11, "segregation_energy_eV": {"r2SCAN": 0.266, "PBEsol": 0.245, "RPBE": 0.241}, "r2SCAN": {"without_the_guest": {"neighbours_ang": "2 Si at 2.577, 2 W at 2.591, 2 W at 2.609, 1 Si at 2.612, 1 Si at 2.622, 1 Si at 2.634, 1 W at 2.636", "bader_charge_e": -0.04}, "neighbours_ang": "2 W at 2.594, 1 W at 2.606, 1 W at 2.622, 1 Si at 2.630, 1 W at 2.641, 1 Si at 2.655, 1 Si at 2.672, 1 Si at 2.678, 1 Si at 2.690", "move_off_the_site_ang": 0.01, "bader_charge_e": -0.56, "segregation_on_the_coarser_mesh_eV": 0.27}}, {"height_ang": -3.38, "segregation_energy_eV": {"r2SCAN": 0.079, "PBEsol": 0.067, "RPBE": 0.06}, "r2SCAN": {"without_the_guest": {"neighbours_ang": "1 Si at 2.577, 2 W at 2.603, 3 W at 2.612, 1 Si at 2.612, 1 Si at 2.625, 2 Si at 2.632", "bader_charge_e": -0.04}, "neighbours_ang": "1 W at 2.601, 2 W at 2.611, 2 W at 2.617, 1 Si at 2.639, 1 Si at 2.676, 2 Si at 2.683, 1 Si at 2.689", "move_off_the_site_ang": 0.01, "bader_charge_e": -0.55, "segregation_on_the_coarser_mesh_eV": 0.081}}, {"height_ang": -5.65, "segregation_energy_eV": {"r2SCAN": 0.042, "PBEsol": 0.034, "RPBE": 0.029}, "r2SCAN": {"without_the_guest": {"neighbours_ang": "1 Si at 2.570, 3 W at 2.608, 2 W at 2.617, 4 Si at 2.631", "bader_charge_e": -0.03}, "neighbours_ang": "2 W at 2.608, 1 W at 2.611, 1 W at 2.617, 1 W at 2.624, 1 Si at 2.630, 4 Si at 2.687", "move_off_the_site_ang": 0.0, "bader_charge_e": -0.54, "segregation_on_the_coarser_mesh_eV": 0.043}}, {"height_ang": -10.19, "segregation_energy_eV": {"r2SCAN": 0.004}, "r2SCAN": {"without_the_guest": {"neighbours_ang": "1 Si at 2.577, 5 W at 2.612, 4 Si at 2.629", "bader_charge_e": -0.04}, "neighbours_ang": "4 W at 2.612, 1 W at 2.621, 1 Si at 2.636, 2 Si at 2.681, 2 Si at 2.687", "move_off_the_site_ang": 0.0, "bader_charge_e": -0.55, "segregation_on_the_coarser_mesh_eV": 0.004}}, {"height_ang": 12.46, "role": "the reference", "stands_at_eV": 0.0, "r2SCAN": {"without_the_guest": {"neighbours_ang": "1 Si at 2.577, 5 W at 2.612, 4 Si at 2.628", "bader_charge_e": -0.04}, "neighbours_ang": "4 W at 2.612, 1 W at 2.621, 1 Si at 2.635, 3 Si at 2.683, 1 Si at 2.687", "move_off_the_site_ang": 0.0, "bader_charge_e": -0.55}}], "relaxation_volume_at_the_reference_from_the_cell's_pressure_r2SCAN_ang3": 2.9, "clean_fault_r2SCAN": {"energy_mJ_per_m2": 518, "expansion_along_the_normal_ang": -0.06, "volume_for_each_site_ang3": 13.38}, "perfect_crystal_r2SCAN": {"space_group": "I4/mmm (139)", "unstrained_cell_to_which_the_indices_refer": {"a_ang": 3.211, "b_ang": 3.211, "c_ang": 7.804, "alpha": 90.0, "beta": 90.0, "gamma": 90.0}, "bulk_modulus_at_fixed_shape_and_sites_GPa": 237}, "structures_r2SCAN": {"about": "The atoms are those nearest the guest, in Å from it, with z along the fault's normal.", "cell_ang": [[9.029, 0.0, 0.0], [4.46, 7.85, 0.0], [-2.257, 0.0, 24.918]], "at_a_height_of_1.11_ang": ["As 0.000 0.000 0.000", "W -0.029 1.322 -2.232", "W 2.231 1.324 0.006", "W -0.002 -2.606 0.013", "W -1.149 -0.643 2.267", "Si 2.277 -1.317 0.004", "W -2.287 1.321 0.007", "Si -0.026 -1.323 -2.302", "Si -2.331 -1.306 0.011", "Si 1.128 0.683 2.331", "Si -0.063 2.689 -0.004", "Si 2.259 0.004 -2.241", "Si -2.270 0.003 -2.242", "Si 1.113 -1.962 2.279", "Si -1.180 1.978 2.280", "Si 2.205 2.637 -2.236", "W 2.246 -2.601 -2.237", "W -2.253 -2.605 -2.232", "W 3.365 -0.636 2.262", "Si -1.118 -3.255 2.274", "W 1.085 3.280 2.258", "Si -3.400 0.671 2.274", "Si -2.315 2.638 -2.233", "Si 3.344 1.975 2.274", "Si 4.504 0.017 0.003", "Si 2.235 3.925 0.002", "Si 2.266 -3.921 0.003", "Si -3.408 -1.955 2.280", "Si -0.038 0.003 4.557", "W 1.115 -0.643 -4.497"], "at_the_reference": ["As 0.000 0.000 0.000", "W -1.115 -0.649 2.270", "W -1.115 -0.649 -2.270", "W 0.027 -2.611 0.000", "W -2.257 1.313 0.000", "W 2.265 1.318 0.000", "Si -2.277 -1.326 0.000", "Si -0.007 2.682 0.000", "Si 2.328 -1.331 0.000", "Si 1.161 0.676 -2.326", "Si 1.162 0.676 2.327", "Si -1.149 1.969 2.283", "Si -1.149 1.969 -2.283", "Si 1.144 -1.972 -2.283", "Si 1.145 -1.972 2.283", "Si -1.087 -3.260 -2.275", "Si -1.087 -3.260 2.276", "Si -3.372 0.665 2.276", "Si -3.372 0.665 -2.275", "W 1.115 3.273 2.269", "W 1.115 3.273 -2.268", "W 3.396 -0.647 -2.268", "W 3.397 -0.648 2.269", "Si 2.238 3.914 0.000", "Si 4.508 0.012 0.000", "Si 3.374 1.963 2.271", "Si 3.374 1.964 -2.270", "Si -3.375 -1.964 2.280", "Si -3.375 -1.964 -2.280", "Si -0.006 -0.003 -4.552"]}, "run_times": ["r²SCAN relaxation of the perfect crystal, in the DFT code (3 atoms): 45 s on 8 vCPUs (AMD EPYC).", "a search of a boundary's structures on the learned potential PET-MAD (33 atoms): 40 s on 16 vCPUs (Intel Xeon).", "r²SCAN relaxation of a fault, with single points of it and of the perfect crystal, in the DFT code (33 atoms): 418 s on 16 vCPUs (AMD EPYC).", "a search of a guest's sites and forms on the learned potential PET-MAD (132 atoms): 42 s on 16 vCPUs (AMD EPYC).", "r²SCAN runs of the wide cell without a guest, in the DFT code, 2 runs (132 atoms): 252 to 461 s each on 16 vCPUs (AMD EPYC, Intel Xeon).", "r²SCAN relaxation and single point of a guest at one site, in the DFT code, 5 runs (132 atoms): 752 to 1,192 s each on 16 vCPUs (AMD EPYC, Intel Xeon 6975P-C).", "PBEsol search for the perfect crystal's volume, in the DFT code (3 atoms): 11 s on 8 vCPUs (AMD EPYC).", "PBEsol single points on r²SCAN's structures, in the DFT code, 4 runs (132 atoms): 299 to 625 s each on 16 vCPUs (AMD EPYC, Intel Xeon).", "RPBE search for the perfect crystal's volume, in the DFT code (3 atoms): 21 s on 8 vCPUs (AMD EPYC).", "RPBE single points on r²SCAN's structures, in the DFT code, 4 runs (132 atoms): 301 to 626 s each on 16 vCPUs (AMD EPYC, Intel Xeon)."]}